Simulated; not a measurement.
{"property": "nucleation of a metal on a surface: a small cluster, flat against heaped", "metal": "W", "atoms": 5, "substrate": "α-cristobalite SiO₂(101) with 2.4 OSiMe₃ and 2.4 OH per nm²", "series": ["W clusters on α-cristobalite SiO₂(101) with 2.4 OSiMe₃ and 2.4 OH per nm², by the number of atoms", "Clusters of 5 atoms on α-cristobalite SiO₂(101) with 2.4 OSiMe₃ and 2.4 OH per nm², by the metal", "Clusters of 5 W atoms, by the substrate"], "slab": "The slab was cut from the bulk crystal, with two sheets of tetrahedra. Its lowest layers are held at the bulk's places, and their cut bonds are capped with H. Its top was annealed with the learned potential PET-MAD-S 1.6, and r²SCAN+rVV10 then chose among several forms. SiMe₃ took the place of H in half of the silanols. Its cell has 160 atoms. The groups are crowded, and this is one of several ways to place them.", "method": "Plane-wave PAW DFT, with a dipole correction, a 2×2 k-mesh and 0.03 eV of Gaussian smearing, from which the energies are extrapolated to none. r²SCAN+rVV10 (cutoff 570 eV) chose the structures. PBEsol (510 eV) and rev-vdW-DF2 (510 eV) relaxed those again wherever they give a value, with no wider search. All are on r²SCAN+rVV10's lattice. In the DFT code each final energy had a search for lower electronic states with collinear spins, which doesn't try every magnetic order. There is no spin–orbit, zero-point or thermal term, and no vibrations were calculated. The free atom is in each method's lowest state, which needn't be the real atom's.", "search": "The learned potentials PET-MAD-S v1.6.0 and PET-OMat-S v1.0.0 (with D3) and a third one relaxed 626 random, grown and altered starts, some of them as deep as the lone adatom, and any that split or came within 4.3 Å of its periodic image was dropped. r²SCAN+rVV10 at 450 eV on a 1×1 k-mesh shifted off Γ began to relax 44 of their low structures, and went on with 13, of which 4 had the full settings. A potential also chose some of the relaxations' steps, but every structure here ends on DFT's own forces (at most 0.06 eV/Å, or 0.08 in the other relaxed methods).", "definitions": "A cluster is heaped if an atom sits on top of others, or stands over 1.2 Å above one and clearly further from the slab, so an upright one counts. Any other is called flat, and can be tilted, puckered or even three-dimensional. Either may be a saddle. One under which a bond of the slab has parted counts apart, as reacted. Reactions, alloying and defects weren't searched for. But for their difference, the energies are of the lower of flat and heaped, and a positive binding is a gain.", "known_errors": "This method missed our own marks against measurements. In r²SCAN+rVV10, dimers' binding on metals had a median error of 47% (0.09 eV; always guessing the measured median gives 34%), too strong in 6 of 14, with the right sign in 10 of 11 changes over 0.1 eV. Lone atoms' binding, nearly all on metals, had a median error of 26% (0.53 eV; always guessing the measured median gives 15%), too strong in 21 of 26, with the right sign in 48 of 62 changes over 0.1 eV. Whether the flat cluster of six is the lower gave the observed wetting in 50 of 59 pairs, and wrongly said 'wets' in 9 and 'does not wet' in 0, while guessing that metals alone are wetted gets 50. No nitride, silica or passivated face was among these. A search of twice the effort from another seed, on 25 random pairs of this sort, ended over 0.1 eV lower for 8 of 129 structures and as much higher for 1 (by at most 1.2 eV, or 11% of that one's binding against free atoms). It found 6 forms that the first hadn't, and missed 3. With a denser mesh (and a metal one layer thicker) or a wider sheet, the binding per atom of 12 clusters of four against free atoms moved by at most 0.09 eV (2%). Heaped less flat moved by at most 0.11 eV (10% of its mean size), but for one case whose new search missed the lowest heap, by 2.0 eV.", "doubts": ["Some of these results are doubtful; see the notes after them."], "energies_eV": {"binding per atom, against lone adatoms": {"r²SCAN+rVV10": 3.82, "PBEsol": 4.9, "rev-vdW-DF2": 4.48}, "binding of the last atom, against a lone adatom": {"r²SCAN+rVV10": 5.61, "PBEsol": 6.84, "rev-vdW-DF2": 6.17}, "energy per atom over the bulk metal": {"r²SCAN+rVV10": 4.01, "PBEsol": 3.88, "rev-vdW-DF2": 3.77}, "binding per atom, against free atoms": {"r²SCAN+rVV10": 4.35, "PBEsol": 5.26, "rev-vdW-DF2": 4.97}, "binding against two clusters, of 3 and 2 atoms": {"r²SCAN+rVV10": 6.58, "rev-vdW-DF2": 6.29}}, "agreement_on_the_sign": {"binding per atom, against lone adatoms": "all 3 methods agree"}, "forms_not_found": {"flat": "Of the flat structures that r²SCAN+rVV10 followed, 14 became heaped and 1 reacted with the surface."}, "reacted_over_the_lowest_intact_in_r²SCAN+rVV10_eV": -4.25, "structures_in_r²SCAN+rVV10": {"surface_cell_ang": [[12.86, 0.0], [-2.05, 12.69]], "heaped": {"shape": "three-dimensional", "raised_atoms": 3, "distances_between_neighbours_ang": [2.31, 2.34, 2.38, 2.38, 2.4, 2.45, 2.55, 2.81, 2.87], "each_atom's_nearest_in_the_slab_ang": ["H 2.17, C 2.56", "O 2.31", "H 2.22, H 2.41, C 2.68", "H 2.12, H 2.40, C 2.45", "H 2.99"], "heights_over_the_clean_slab's_highest_atom_but_H_ang": [-0.87, -2.03, -0.05, -0.31, 1.27], "largest_move_of_a_slab_atom_but_H_ang": 1.25, "bader_charge_e": 0.36, "atoms'_Hirshfeld_moments_muB": [0.3, 0.3, 0.4, 0.1, 0.5], "moment_of_the_cell_muB": 2.0, "highest_filled_and_lowest_empty_level_on_the_mesh_from_the_vacuum_eV": [-2.85, -2.18], "binding_within_the_cluster_lifted_off_and_frozen_eV": 19.16, "binding_of_that_frozen_cluster_to_the_slab_eV": 2.57, "distance_to_its_periodic_image_ang": 10.0, "atoms_from_its_middle_ang": ["W 0.45 -1.39 -0.47", "W -0.01 0.83 -1.63", "W 1.34 0.65 0.34", "W -1.52 0.55 0.09", "W -0.26 -0.64 1.67"], "nearest_slab_atoms_ang": ["H -3.42 -0.07 -0.63", "H 0.94 -3.47 -0.07", "H 3.42 1.24 -0.18", "O -0.42 2.57 -3.10", "H -3.43 1.76 -0.69", "H 2.89 2.26 1.26", "C -3.92 0.87 -0.26", "H 1.69 -3.18 -1.71", "H -3.94 0.91 0.84", "C 0.99 -3.80 -1.13", "C 3.52 2.22 0.35", "H -0.01 -3.81 -1.58", "O 0.30 0.52 -4.35", "H 0.66 3.32 -0.51", "H -0.91 3.36 -2.84", "H -1.51 -3.21 0.78", "H 2.68 -0.48 -2.22", "Si -0.43 1.93 -4.62"]}, "reacted": {"shape": "three-dimensional", "distances_between_neighbours_ang": [2.26, 2.36, 2.37, 2.42, 2.47, 2.49, 2.65, 2.85, 2.89], "each_atom's_nearest_in_the_slab_ang": ["H 2.12, H 2.41, O 2.52, C 2.69", "H 1.84, O 2.04", "O 1.99", "H 1.69, O 2.15", "H 2.05"], "heights_over_the_clean_slab's_highest_atom_but_H_ang": [-2.01, -1.51, -1.54, -1.88, 0.09], "slab_bonds_parted": {"H–O": 2}, "largest_move_of_a_slab_atom_but_H_ang": 2.96, "bader_charge_e": 2.37, "atoms'_Hirshfeld_moments_muB": [0.0, 0.0, 0.0, 0.0, 0.0], "moment_of_the_cell_muB": 0.0, "highest_filled_and_lowest_empty_level_on_the_mesh_from_the_vacuum_eV": [-3.12, -2.09], "distance_to_its_periodic_image_ang": 9.9, "atoms_from_its_middle_ang": ["W -0.96 -0.94 -0.64", "W -1.15 1.48 -0.14", "W 1.39 -1.29 -0.17", "W 1.15 1.04 -0.51", "W -0.44 -0.29 1.46"], "nearest_slab_atoms_ang": ["H 0.83 0.89 -2.16", "H -0.91 1.69 1.67", "O 2.42 -2.28 -1.56", "O -1.98 1.42 -2.01", "H -2.44 -2.31 -1.28", "O 2.67 2.34 -1.28", "H 1.37 2.35 1.33", "H -3.12 -1.55 0.23", "O -0.99 -0.81 -3.16", "C -3.33 -2.21 -0.62", "C 2.39 2.79 1.43", "H 4.10 -0.38 0.85", "H -4.14 0.65 -0.38", "H -0.44 4.07 1.47", "H 3.05 2.03 1.86", "Si 3.08 3.56 -0.13", "H 4.38 0.89 -0.34", "Si 2.74 2.50 -2.93", "Si -1.52 0.75 -3.38", "H -4.09 -1.77 -1.26", "Si 2.37 -2.54 -3.14"]}}, "lone_adatom": {"binding_against_the_free_atom_eV": {"r²SCAN+rVV10": 0.53, "PBEsol": 0.36, "rev-vdW-DF2": 0.48}, "in_r²SCAN+rVV10": {"each_atom's_nearest_in_the_slab_ang": ["H 2.60, O 2.66, H 2.70"], "heights_over_the_clean_slab's_highest_atom_but_H_ang": [-1.54], "largest_move_of_a_slab_atom_but_H_ang": 0.7, "bader_charge_e": 0.16, "atoms'_Hirshfeld_moments_muB": [5.3], "moment_of_the_cell_muB": 6.0, "highest_filled_and_lowest_empty_level_on_the_mesh_from_the_vacuum_eV": [-3.39, -1.72]}}, "free_atom's_unpaired_electrons": {"r²SCAN+rVV10": 6.0, "PBEsol": 6.0, "rev-vdW-DF2": 6.0, "HSE06+D3(BJ)": 6.0}, "bulk_metal_cohesive_energy_eV": {"r²SCAN+rVV10": 8.35, "PBEsol": 9.14, "rev-vdW-DF2": 8.73}, "clean_slab_in_r²SCAN+rVV10": {"band_edges_from_the_vacuum_on_a_2x2_mesh_through_Gamma_eV": [-6.86, -0.93]}, "other_runs": "Those of the lone adatom, the clean slab and the other references are in this pair's record of two atoms, and each smaller cluster's in its own.", "notes_on_the_results": {"doubts": ["Under the lone adatom, a slab atom over 4.5 Å away moved by 0.5 Å, so its energy may include a change of the surface itself.", "The lone adatom lies 1.5 Å below the slab's highest atom but H, and so in the surface or a hollow of it.", "Under the flat cluster of 4, a slab atom over 4.5 Å away moved by 1.6 Å, so its energy may include a change of the surface itself.", "An atom of the flat cluster of 4 lies 0.7 Å below the slab's highest atom but H, and so in the surface or a hollow of it.", "Under the heaped cluster of 4, a slab atom over 4.5 Å away moved by 0.7 Å, so its energy may include a change of the surface itself.", "An atom of the heaped cluster of 4 lies 1.8 Å below the slab's highest atom but H, and so in the surface or a hollow of it.", "Under the heaped cluster, a slab atom over 4.5 Å away moved by 0.9 Å, so its energy may include a change of the surface itself.", "An atom of the heaped cluster lies 2.0 Å below the slab's highest atom but H, and so in the surface or a hollow of it.", "With 1, 2, 3, 4 and 5 W a reacted structure lies lower in r²SCAN+rVV10, so the intact ones that the energies use are only metastable.", "1 of the promising structures' relaxations didn't converge, and could have ended lower."]}, "run_times": ["relaxations with a learned potential, and not DFT, 4 runs (165 atoms): 1 to 42 s each on one shared H100.", "search for a cluster's structures on the learned potential PET-MAD-S v1.6.0 (165 atoms): 2,576 s on 8 vCPUs (AMD EPYC).", "search for a cluster's structures on the learned potential PET-OMat-S v1.0.0 (165 atoms): 2,956 s on 8 vCPUs (AMD EPYC).", "r²SCAN+rVV10 points of a first look at a cluster (first steps chosen on PET-MAD-S v1.6.0, corrected to them), in the DFT code, 4 runs (165 atoms): 486 to 1,819 s each on 8 vCPUs (Intel Xeon).", "r²SCAN+rVV10 points of a first look at a cluster (first steps chosen on PET-OMat-S v1.0.0, corrected to them), in the DFT code, 11 runs (165 atoms): 460 to 1,593 s each on 8 vCPUs (AMD EPYC, AMD EPYC 9755, Intel Xeon).", "r²SCAN+rVV10 points of a first look at a cluster, in the DFT code, 8 runs (165 atoms): 365 to 1,405 s each on 8 vCPUs (AMD EPYC, AMD EPYC 9755, Intel Xeon).", "r²SCAN+rVV10 points that relax a cluster (first steps chosen on PET-OMat-S v1.0.0, corrected to them), in the DFT code, 3 runs (165 atoms): 2,425 to 3,831 s each on 8 vCPUs (AMD EPYC 9755, Intel Xeon).", "r²SCAN+rVV10 points that relax a cluster, in the DFT code, 5 runs (165 atoms): 153 to 638 s each on 8 vCPUs (AMD EPYC 9755, Intel Xeon).", "r²SCAN+rVV10 points that relax a cluster, with the search for lower states, in the DFT code, 4 runs (165 atoms): 619 to 9,097 s each on 16 vCPUs (AMD EPYC, Intel Xeon).", "search for a cluster's structures at the lone adatom's depth, on the learned potential PET-MAD-S v1.6.0, 3 runs (165 atoms): 420 to 1,149 s each on 16 vCPUs (AMD EPYC, Intel Xeon).", "search for a cluster's structures at the lone adatom's depth, on the learned potential PET-OMat-S v1.0.0, 3 runs (165 atoms): 538 to 1,035 s each on 16 vCPUs (AMD EPYC).", "r²SCAN+rVV10 points of a first look at a cluster (first steps chosen on PET-MAD-S v1.6.0, corrected to them), in the DFT code, 11 runs (165 atoms): 28 to 52 s each on one H100.", "r²SCAN+rVV10 points of a first look at a cluster (first steps chosen on PET-OMat-S v1.0.0, corrected to them), in the DFT code, 10 runs (165 atoms): 29 to 44 s each on one H100.", "r²SCAN+rVV10 points that relax a cluster (first steps chosen on PET-MAD-S v1.6.0, corrected to them), in the DFT code (165 atoms): 83 s on one H100.", "r²SCAN+rVV10 points that relax a cluster (first steps chosen on PET-MAD-S v1.6.0, corrected to them), in the DFT code (165 atoms): 1,396 s on 8 vCPUs (Intel Xeon).", "r²SCAN+rVV10 points that relax a cluster (first steps chosen on PET-OMat-S v1.0.0, corrected to them), in the DFT code, 3 runs (165 atoms): 41 to 115 s each on one H100.", "r²SCAN+rVV10 points that relax a cluster, with the search for lower states (first steps chosen on PET-OMat-S v1.0.0, corrected to them), in the DFT code (165 atoms): 176 s on one H100.", "r²SCAN+rVV10 points that relax a cluster, with the search for lower states, in the DFT code (165 atoms): 35 s on one H100.", "PBEsol points that relax a cluster, with the search for lower states, in the DFT code (165 atoms): 1,889 s on 16 vCPUs (Intel Xeon).", "rev-vdW-DF2 points that relax a cluster, with the search for lower states, in the DFT code (165 atoms): 672 s on 16 vCPUs (Intel Xeon).", "r²SCAN+rVV10 single points of a cluster lifted off its slab, with the search for lower states, in the DFT code (5 atoms): 818 s on 8 vCPUs (Intel Xeon)."]}